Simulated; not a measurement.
{"title": "Diffusion of Mg through ordered Ti₂CN, as an interstitial", "series": ["Guests in ordered Ti₂CN, between the sites", "Mg in conducting nitrides, between the sites"], "method": "Plane-wave PAW DFT in our DFT code, in a neutral periodic cell of the ideal crystal, of fixed size, at 0 K, with no zero-point energy or spin–orbit coupling. The learned potential PET-OMat-S 1.0 proposed starting structures, and gives none of the values. r²SCAN relaxed them with quicker settings: a 2×2×2 k-mesh, a smearing of 0.2 eV, coarser grids, larger cores for a host's late metals, and plane waves that fade out around 390 eV. r²SCAN's energies are single points at those structures, on a 6×6×6 mesh (interpolated from a coarser one) with that cutoff at 510 eV and a search for lower electronic and magnetic states, and are extrapolated from a smearing of 0.1 eV to none. PBEsol, RPBE and optB86b-vdW gave single points on the coarse mesh, with spin only where r²SCAN has moments and with those structures stretched to each one's own lattice, and take r²SCAN's correction for the mesh.", "search": "The potential found 13 forms and tried 38 paths between them. r²SCAN then made 15 relaxations, screened the saddles that could matter by single points, and made 5 climbing-image elastic bands, from bent starts. No saddle's vibrations were calculated. The search lets the guest push out a host atom that stays near, but adds no other defect to the ideal crystal. This is diffusion through the perfect lattice, while in a real film grain boundaries are often much faster.", "definitions": "The migration barrier is the highest saddle of the lowest path found on which the guest can travel without end, over the defect's lowest form. The highest saddle over the guest's own element is the solution energy plus the barrier. The guest comes from hexagonal close-packed Mg. The host's formation energy takes its carbon from diamond. A relaxation volume is by how much the defect would swell the crystal at a fixed shape (which the bulk modulus also assumes), and directions are on the conventional cell's three axes.", "known_errors": "Interstitials' barriers in compounds haven't been checked against measurements. In tests, a final mesh 1.6 times as dense moved 9 barriers by 0.01 eV on average (0.4% of their size, and 0.03 eV at most), and 21 vacancies' formation energies by 0.03 eV on average (1.4% of their size, and 0.13 eV at most). Cells of twice the size moved 14 barriers by 0.09 eV on average (3.0% of their size, and 0.39 eV at most), and 12 vacancies' formation energies by 0.07 eV on average (2.3% of their size, and 0.29 eV at most). VASP in our DFT code's place moved 7 barriers by 0.01 eV on average (0.3% of their size, and 0.02 eV at most), and 4 vacancies' formation energies by 0.01 eV on average (0.3% of their size, and 0.02 eV at most). The search can miss a lower path or form. Of 53 routes that a test searched again, twice as hard and with other potentials, 4 ended with a saddle or a resting form over 0.1 eV lower, and 2 with one that much higher, by up to 23% of the barrier. ", "host": {"name": "ordered Ti₂CN", "structure": "rock salt with C and N in the γ-LiFeO₂ order, as a model of the random alloy", "space_group": "I4_1/amd (141)", "r²SCAN lattice constants, Å": [4.272, 4.272, 8.582], "r²SCAN bulk modulus, GPa": 280, "supercell": "128 sites, at least 12.08 Å from their images", "formation energy, eV per atom": {"r²SCAN": -1.54, "PBEsol": -1.47, "RPBE": -1.24, "optB86b-vdW": -1.49}, "r²SCAN mean Bader charges, e": {"Ti": 1.83, "C": -1.9, "N": -1.76}}, "values": {"migration barrier, eV": {"r²SCAN": 1.14, "PBEsol": 1.07, "RPBE": 1.02, "optB86b-vdW": 1.08}, "solution energy, eV": {"r²SCAN": 8.82, "PBEsol": 8.96, "RPBE": 8.54, "optB86b-vdW": 8.67}, "highest saddle over the guest's own element, eV": {"r²SCAN": 9.96, "PBEsol": 10.03, "RPBE": 9.56, "optB86b-vdW": 9.75}, "directions": "That barrier is for travel along [1 0 0] or any equivalent.", "migration barrier in all three dimensions, eV": {"r²SCAN": 1.46, "PBEsol": 1.33, "RPBE": 1.31, "optB86b-vdW": 1.37}, "agreement": "r²SCAN, PBEsol, RPBE and optB86b-vdW put the migration barrier from 1.02 to 1.14 eV, a spread of 11% of r²SCAN's value."}, "rates": {"about": "Each is log₁₀ of a rate in s⁻¹, as ν exp(−E/kT) with that functional's energy. ν is 7 THz, the frequency in a sine-shaped well of the limiting hop's r²SCAN height, length and mass. That leaves out the entropy and the number of equivalent hops, which can add two or more decades, and an error of 0.1 eV is 0.75 decades at 400 °C.", "one interstitial's passages over the highest saddle": {"100 °C": {"r²SCAN": -2.6, "PBEsol": -1.6, "RPBE": -1.0, "optB86b-vdW": -1.7}, "400 °C": {"r²SCAN": 4.3, "PBEsol": 4.8, "RPBE": 5.2, "optB86b-vdW": 4.8}, "800 °C": {"r²SCAN": 7.5, "PBEsol": 7.8, "RPBE": 8.0, "optB86b-vdW": 7.8}}}, "the lowest form, in r²SCAN": {"form": "The guest lies off the sites, 1.77 Å from the nearest.", "guest's nearest atoms' distances, Å": {"N": [1.9, 1.9], "C": [1.99, 1.99], "Ti": [2.2, 2.2, 2.3, 2.3]}, "guest's Bader charge, e": 1.58, "guest's Bader volume, Å³": 3.8, "guest's moment, μB": 0.0, "relaxation volume, Å³": 19.7, "atoms around the guest (x y z from it, Å)": "N 1.14 -1.00 1.14; N -1.14 -1.00 -1.14; C -1.10 1.24 1.10; C 1.10 1.24 -1.10; Ti 1.36 -1.11 -1.34; Ti -1.36 -1.11 1.34; Ti 1.23 1.49 1.24; Ti -1.23 1.49 -1.24; Ti -1.07 -3.07 -1.05; Ti 1.07 -3.07 1.05; C 1.08 -3.09 -1.09; C -1.08 -3.09 1.09"}, "the highest saddle, in r²SCAN": {"on a hop in which": "the guest moves 2.14 Å", "guest's nearest atoms' distances, Å": {"N": [1.81], "C": [1.92, 2.16], "Ti": [2.08, 2.26]}, "guest's Bader charge, e": 1.59, "guest's Bader volume, Å³": 4.0, "guest's moment, μB": 0.0, "relaxation volume, Å³": 20.8, "atoms around the guest (x y z from it, Å)": "N -1.58 -0.17 -0.87; C 0.92 -0.17 1.67; Ti 1.57 -0.21 -1.34; C 0.88 1.82 -0.75; Ti -1.44 -0.19 1.74; C 0.87 -2.14 -0.75; Ti -1.36 2.04 -0.82; Ti 0.91 1.98 1.47; N -1.28 1.92 1.44; Ti -1.33 -2.31 -0.80; Ti 0.88 -2.26 1.42; N -1.29 -2.26 1.45; N 0.85 -0.16 -3.08; Ti -1.34 -0.16 -2.94; N 3.28 -0.16 -0.70; Ti 3.03 -0.16 1.50"}, "path": {"about": "Energies here are r²SCAN's with the quicker settings, over form A, which is the lowest with the final ones. These hops can be repeated without end, and each round advances the guest by 2.14 Å along [1 0 0] on average.", "forms": {"A": {"energy, eV": 0.0, "form": "The guest lies off the sites, 1.77 Å from the nearest."}}, "hops": [{"from": "A", "to": "A", "in which": "the guest moves 2.14 Å", "top, eV": 1.13}]}, "run_times": ["r²SCAN relaxation of the perfect supercell, in our DFT code (128 atoms): 63 s on 16 vCPUs (AMD EPYC).", "r²SCAN single points at the full cutoff, on the fine mesh with a search for lower electronic states, and on the coarse mesh, in our DFT code (128 atoms): 909 s on 16 vCPUs (AMD EPYC).", "single points in PBEsol, RPBE, optB86b-vdW, in our DFT code (128 atoms): 143 s on 8 vCPUs (AMD EPYC).", "relaxations of a reference crystal or molecule in each functional, in our DFT code, 10 runs (2 to 8 atoms): 5 to 119 s each on 8 vCPUs (AMD EPYC).", "a search for forms and paths with the learned potential PET-OMat-S 1.0, which only proposes structures (129 atoms): 397 s on 8 vCPUs (Intel Xeon).", "a stretch of the search for the lowest path, which is many r²SCAN relaxations and elastic bands, in our DFT code (129 atoms): 154 s on one H100.", "r²SCAN single points at the full cutoff, on the fine mesh with a search for lower electronic states, and on the coarse mesh, in our DFT code, 3 runs (129 atoms): 41 to 48 s each on one H100.", "single points in PBEsol, RPBE, optB86b-vdW, in our DFT code (129 atoms): 26 s on one H100."]}